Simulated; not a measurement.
{"series": "Paramagnetic pairs with Si on a site of Hf in Hf₀.₅Zr₀.₅O₂ in hafnia's polar orthorhombic form, with Hf and Zr in alternate (001) planes, at the charge +1", "what_changes": "its partner (a small v is a vacancy)", "about": "These values are gathered from the members' own records, and the series may have further members that aren't given here. A pair of members is compared in the methods that have both. The methods disagree on it if two put it in opposite orders, each by more than any stated margin, and it's otherwise too close to tell if one is within that margin. Signs are counted likewise. A percentage is null where the mean size is within the margin. Agreement between methods doesn't show that they're right.", "quantities": [{"quantity": "the principal hyperfine coupling of ¹⁷⁷Hf, for the shell and along the axis where it's largest in HSE06, in MHz", "methods_and_checks": ["These are calculated by DFT in VASP, in HSE06, a dielectric-dependent PBE0, r²SCAN and PBEsol, all at HSE06's static structure, with no spin–orbit coupling. Even in the hybrids, a small isotropic part can be off by tens of per cent or more for that reason, as each record's tests on radicals show. Each cell has one k-point. For the same spin density a coupling goes as 1/S. Against measured couplings, HSE06's median error in size was 7% for nuclei other than transition-metal guests' own, which passed our check, and 39% for those, which missed it: d³ and d⁵ ions were too small, and the d⁷ and d⁸ ions of Co, Ni and Cu too large."], "members": [{"member": "C_O, S = 1/2", "note": "on site 2 of O's 4 kinds (2 Hf and 1 Zr at a mean 2.11 Å in the crystal); a small coupling of Zr is rough", "HSE06": 26.5, "DD-PBE0": 27.2, "r²SCAN": 26.8, "PBEsol": 30.8}, {"member": "O_i, S = 1/2", "note": "a small coupling of Zr is rough; never the lowest charge", "HSE06": 22.4, "DD-PBE0": 22.3, "r²SCAN": 21.0, "PBEsol": 20.7}, {"member": "W_Hf, S = 1/2", "note": "a small coupling of Zr is rough; the PAW file's error in its metal's a is large", "HSE06": 5.27, "DD-PBE0": 5.41, "r²SCAN": 5.19, "PBEsol": 5.91}, {"member": "v_O, S = 1/2", "note": "on site 3 of O's 4 kinds (2 Hf and 2 Zr at a mean 2.19 Å in the crystal); a small coupling of Zr is rough; the PAW file's error in its metal's a is large; never the lowest charge", "r²SCAN": 151.0}]}, {"quantity": "the principal hyperfine coupling of ¹⁷O, for the shell and along the axis where it's largest in HSE06, in MHz", "methods_and_checks": ["These are calculated by DFT in VASP, in HSE06, a dielectric-dependent PBE0, r²SCAN and PBEsol, all at HSE06's static structure, with no spin–orbit coupling. Even in the hybrids, a small isotropic part can be off by tens of per cent or more for that reason, as each record's tests on radicals show. Each cell has one k-point. For the same spin density a coupling goes as 1/S. Against measured couplings, HSE06's median error in size was 7% for nuclei other than transition-metal guests' own, which passed our check, and 39% for those, which missed it: d³ and d⁵ ions were too small, and the d⁷ and d⁸ ions of Co, Ni and Cu too large."], "members": [{"member": "C_O, S = 1/2", "note": "on site 2 of O's 4 kinds (2 Hf and 1 Zr at a mean 2.11 Å in the crystal); a small coupling of Zr is rough", "HSE06": -33.3, "DD-PBE0": -32.7, "r²SCAN": -42.9, "PBEsol": -28.4}, {"member": "O_i, S = 1/2", "note": "a small coupling of Zr is rough; never the lowest charge", "HSE06": -256.0, "DD-PBE0": -245.0, "r²SCAN": -263.0, "PBEsol": -189.0}, {"member": "Si_Hf, S = 1/2", "note": "a small coupling of Zr is rough; perhaps not the lowest state", "HSE06": -278.0, "DD-PBE0": -267.0, "r²SCAN": -301.0, "PBEsol": -209.0}, {"member": "W_Hf, S = 1/2", "note": "a small coupling of Zr is rough; the PAW file's error in its metal's a is large", "HSE06": -16.2, "DD-PBE0": -15.9, "r²SCAN": -20.4, "PBEsol": -12.8}, {"member": "v_O, S = 1/2", "note": "on site 3 of O's 4 kinds (2 Hf and 2 Zr at a mean 2.19 Å in the crystal); a small coupling of Zr is rough; the PAW file's error in its metal's a is large; never the lowest charge", "HSE06": -18.3, "DD-PBE0": -18.0, "r²SCAN": -22.4, "PBEsol": -14.8}], "agreement": {"margin": 1.0, "all methods": {"on_each_member's_sign": {"agree": 5, "disagree": 0}, "on_each_pair's_order": {"agree": 10, "disagree": 0}}, "DD-PBE0 against HSE06": {"on_each_member's_sign": {"agree": 5, "disagree": 0}, "on_each_pair's_order": {"agree": 10, "disagree": 0}, "mean_difference": 4.64, "mean_absolute_difference_as_percent_of_the_mean_size": 3.9, "mean_absolute_difference_in_changes_between_members_as_percent_of_their_mean_size": 4.2}, "r²SCAN against HSE06": {"on_each_member's_sign": {"agree": 5, "disagree": 0}, "on_each_pair's_order": {"agree": 10, "disagree": 0}, "mean_difference": -9.58, "mean_absolute_difference_as_percent_of_the_mean_size": 8.0, "mean_absolute_difference_in_changes_between_members_as_percent_of_their_mean_size": 5.7}, "PBEsol against HSE06": {"on_each_member's_sign": {"agree": 5, "disagree": 0}, "on_each_pair's_order": {"agree": 10, "disagree": 0}, "mean_difference": 29.6, "mean_absolute_difference_as_percent_of_the_mean_size": 24.6, "mean_absolute_difference_in_changes_between_members_as_percent_of_their_mean_size": 25.6}}}, {"quantity": "the principal hyperfine coupling of ⁹¹Zr, for the shell and along the axis where it's largest in HSE06, in MHz", "methods_and_checks": ["These are calculated by DFT in VASP, in HSE06, a dielectric-dependent PBE0, r²SCAN and PBEsol, all at HSE06's static structure, with no spin–orbit coupling. Even in the hybrids, a small isotropic part can be off by tens of per cent or more for that reason, as each record's tests on radicals show. Each cell has one k-point. For the same spin density a coupling goes as 1/S. Against measured couplings, HSE06's median error in size was 7% for nuclei other than transition-metal guests' own, which passed our check, and 39% for those, which missed it: d³ and d⁵ ions were too small, and the d⁷ and d⁸ ions of Co, Ni and Cu too large."], "members": [{"member": "C_O, S = 1/2", "note": "on site 2 of O's 4 kinds (2 Hf and 1 Zr at a mean 2.11 Å in the crystal); a small coupling of Zr is rough", "HSE06": -17.0, "DD-PBE0": -17.4, "r²SCAN": -16.0, "PBEsol": -20.5}, {"member": "O_i, S = 1/2", "note": "a small coupling of Zr is rough; never the lowest charge", "HSE06": -6.09, "DD-PBE0": -6.0, "r²SCAN": -5.11, "PBEsol": -4.55}, {"member": "Si_Hf, S = 1/2", "note": "a small coupling of Zr is rough; perhaps not the lowest state", "HSE06": 7.75, "DD-PBE0": 7.34, "r²SCAN": 7.28, "PBEsol": 6.01}, {"member": "W_Hf, S = 1/2", "note": "a small coupling of Zr is rough; the PAW file's error in its metal's a is large", "HSE06": -20.5, "DD-PBE0": -20.7, "r²SCAN": -18.3, "PBEsol": -22.5}, {"member": "v_O, S = 1/2", "note": "on site 3 of O's 4 kinds (2 Hf and 2 Zr at a mean 2.19 Å in the crystal); a small coupling of Zr is rough; the PAW file's error in its metal's a is large; never the lowest charge", "HSE06": -80.6, "DD-PBE0": -77.0, "r²SCAN": -75.6, "PBEsol": -76.0}], "agreement": {"margin": 1.0, "all methods": {"on_each_member's_sign": {"agree": 5, "disagree": 0}, "on_each_pair's_order": {"agree": 10, "disagree": 0}}, "DD-PBE0 against HSE06": {"on_each_member's_sign": {"agree": 5, "disagree": 0}, "on_each_pair's_order": {"agree": 10, "disagree": 0}, "mean_difference": 0.536, "mean_absolute_difference_as_percent_of_the_mean_size": 3.6, "mean_absolute_difference_in_changes_between_members_as_percent_of_their_mean_size": 4.5}, "r²SCAN against HSE06": {"on_each_member's_sign": {"agree": 5, "disagree": 0}, "on_each_pair's_order": {"agree": 10, "disagree": 0}, "mean_difference": 1.74, "mean_absolute_difference_as_percent_of_the_mean_size": 7.3, "mean_absolute_difference_in_changes_between_members_as_percent_of_their_mean_size": 6.4}, "PBEsol against HSE06": {"on_each_member's_sign": {"agree": 5, "disagree": 0}, "on_each_pair's_order": {"agree": 10, "disagree": 0}, "mean_difference": -0.22, "mean_absolute_difference_as_percent_of_the_mean_size": 10.1, "mean_absolute_difference_in_changes_between_members_as_percent_of_their_mean_size": 10.3}}}]}